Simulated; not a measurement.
{"formula": "Ca2Ga2Sn2O9", "space_group": "Pbcn", "property": "effective masses", "method": {"name": "r²SCAN without spin–orbit coupling or phonons, as the bare bands' conductivity masses, averaged over each edge's carriers at 300 K", "program": "The DFT code and BoltzTraP2 26.3.1", "known_error": "We have no test on bands as narrow as its holes', whose masses depend strongly on the functional, and whose real carriers often hop as small polarons, while in our tests the electrons' masses of 12 semiconductors were 8% off HSE06's."}, "notes": ["A carrier's mass is the harmonic mean over directions.", "The distance to the next band is the least at one k-point, among the states within 0.1 eV of the edge.", "The remaining notes are on the crystal's structure and ground state.", "The gap in r²SCAN is typically 20 to 30% too narrow, by our tests."], "structure": {"cell": {"a": 8.975, "b": 5.558, "c": 15.225}, "sites": [["Ca", "8d", 0.0693, 0.1359, 0.1481], ["Ga", "8d", 0.1525, 0.3101, 0.5262], ["Sn", "8d", 0.1557, 0.3636, 0.8324], ["O", "4c", 0, 0.4788, 0.25], ["O", "8d", 0.0237, 0.2143, 0.9251], ["O", "8d", 0.1582, 0.3115, 0.4048], ["O", "8d", 0.1679, 0.0348, 0.7722], ["O", "8d", 0.2232, 0.4159, 0.0768]], "relaxed_in": "r²SCAN", "starting_structure": "a guess, made by putting other elements into another crystal's structure, and relaxing or resizing it with learned potentials"}, "values": {"electron_mass_mₑ": 0.36, "electron_masses_by_direction_mₑ": {"along a": 0.35, "along b": 0.35, "along c": 0.37}, "electron_density_of_states_mass_mₑ": 0.35, "effective_density_of_conduction_states_at_300_K_per_cm3": 5.2e+18, "conduction_bottom_at": "Γ", "distance_to_the_next_conduction_band_eV": 0.79, "hole_mass_mₑ": 4.1, "hole_masses_by_direction_mₑ": {"along a": 2.3, "along b": 5.0, "along c": 11}, "hole_density_of_states_mass_mₑ": 4.1, "effective_density_of_valence_states_at_300_K_per_cm3": 2e+20, "valence_top_at": "Γ", "distance_to_the_next_valence_band_eV": 0.0}, "ground_state": {"method": "r²SCAN", "program": "dft", "energy_above_hull_meV_per_atom": 0, "magnetic_order": "none"}, "run_times": {"this_property": ["r²SCAN single point with band energies, 6 runs (60 atoms, 12 k-points): from 27 s (bands at 22 k-points) to 3.6 min (bands at 320 k-points) on 16 vCPUs (AMD EPYC), summing to 9.8 min.", "BoltzTraP2, band interpolation and Boltzmann transport (60 atoms, 18 bands, 297 irreducible k-points): 10 s on 4 vCPUs (Intel Xeon).", "Together these used 2.6 vCPU-hours."]}}